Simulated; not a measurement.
{"subject": "Diffusion of Sb in place of Si, with one Si vacancy, along the coincidence interface of C54 TiSi2(001) with Si-terminated 3C-SiC(111)", "series": ["Vacancies, alone or with a guest, diffusing along the coincidence interface of C54 TiSi2(001) with Si-terminated 3C-SiC(111), in which the moving element changes", "Diffusion of Sb in place of Si, with one Si vacancy, along interfaces of TiSi2 (C54), in which the liner or cap changes"], "method": "Plane-wave PAW r²SCAN, at a cutoff of 390 eV, with no spin–orbit coupling, zero-point energy, tunnelling or entropy. The periodic cell has 119 sites and one defect, 8.2 Å from its images. Its size is fixed, as are the atoms at its second interface, 14.9 Å away through the TiSi2 and 10.3 Å on the other side. The perfect crystal's cell has 96 sites, and meshes that are about as dense. A learned potential proposed the defect's forms and the hops between them, some of several atoms at once, from 4.5 Å into the TiSi2, where heights are negative, to 1.0 Å beyond the interface. Any Si site of the SiC in that zone counted as the wire's do. The guest wasn't tried on the other sites of the SiC or inside that, where it may lie lower. An optimiser of ours then relaxed on r²SCAN's forces the forms that might be lowest, and the forms and saddles of the lowest routes, aiming at 0.03 eV/Å, on 6 k-points and with a Gaussian smearing of 0.25 eV. Those runs had no spin. It passed by those of the host's hops that the potential, corrected by the case's DFT results, put about 0.3 eV or more under their route's top. Hops in which atoms pass from site to site in a ring round the cell, or that take an antisite about half its width from the rest of the defect, were left out. Each relaxed hop was traced from end to end, in steps that move no atom by more than about 1 Å, so a short one may have no points but its ends and its top. No frequencies were calculated. Each energy is a single point on 39 k-points, with a search for lower electronic states, extrapolated from a smearing of 0.15 eV. There the program solves a few k-points and interpolates to the rest, and the search's trials take a coarser mesh. The other methods are such single points on r²SCAN's deciding structures, on 39 k-points, scaled to their own volume of TiSi2: PBEsol (390 eV, lengths × 0.996) and RPBE (390 eV, lengths × 1.0114). Lengths, charges and moments are r²SCAN's. A route is a chain of hops that carries Sb on without end, at least partly along the named direction, and its migration barrier is its highest point over that defect's lowest form. A guest and its vacancy or extra atom travel together, within about half the cell's width, so routes on which they part are left out. Of the host's atoms only Si was sent from site to site, so forms and routes with antisites weren't sought, though any that turned up count. They could raise or lower the barrier. Each migration barrier counts from the lowest state in its own cell, so where the interface binds the mover it can have a higher one than the crystal and still carry more.", "known_errors": "In random cases without a gap, a second search, twice as hard and on another potential, changed the easiest direction's value by 0.03 eV on average (2% of the mean value), and by over 0.1 eV in 4 of 32, and the other direction's by 0.02 eV on average (1% of the mean value), and by over 0.1 eV in 3 of 32. In tests, mostly of metals' grain boundaries, a new search in a cell of about twice the area changed the easiest direction's value by 0.15 eV on average (8% of the mean value), and by over 0.1 eV in 7 of 12, and the other direction's by 0.13 eV on average (6% of the mean value), and by over 0.1 eV in 3 of 11. One ordered boundary or interface at 0 K isn't a real one, which is more disordered and has many routes. ", "lab_check": "This sort missed its lab check, of activation energies along wires' interfaces. Differences between liners or caps were off by 0.39 eV, or 128% of their measured size. Real liners and caps are often amorphous, and ours are crystals.", "clean_interface": {"method": "r²SCAN", "surface_cells_of_wire_and_partner": [3, 7], "angle_between_their_shortest_lattice_vectors_deg": 10.7, "wire_strain_percent": 0, "partner_principal_strains_percent": [1.6, 1.0], "wire_thickness_A": 14.9, "partner_thickness_A": 10.3, "wire_atoms_in_a_full_layer": 9, "wire_atoms_added_at_the_interface": 0, "wires_outer_layers": [{"atoms": 9, "spacing_from_the_partners_first_layer_A": 2.26}], "pairs_across_the_interface": {"Si-C": {"shortest_A": 3.11}, "Si-Si": {"shortest_A": 2.36, "within_2.66_A": {"pairs_per_nm2": 10.2, "mean_A": 2.51}}, "Ti-C": {"shortest_A": 2.49, "within_2.83_A": {"pairs_per_nm2": 3.4, "mean_A": 2.57}}, "Ti-Si": {"shortest_A": 2.61, "within_3.25_A": {"pairs_per_nm2": 15.3, "mean_A": 2.81}}}, "work_of_separation_J_m2": 2.83, "parted_face": "The faces keep the interface's own arrangement or number of atoms, so they aren't both perfect.", "work_of_adhesion_against_a_perfect_face_J_m2": 2.8, "work_of_parting_one_layer_within_the_wire_J_m2": 2.85, "found_by": "learned potentials' searches over translations and the number of the wire's formula units, with the lowest forms relaxed in r²SCAN. The orientation and termination were chosen, and the interface was kept sharp.", "antisites": "The clean interface already has Ti on a site of the crystal's Si (0.8 Å from the plane) and Si on a site of the crystal's Ti (1.4 Å from the plane). Sites here are named by their atoms in the clean cell. So a guest or vacancy in such an atom's place is really on the other sublattice, and its binding includes that antisite's removal, while the other element in its place restores the crystal's order."}, "in_the_perfect_crystal": [{"defect": "Sb in place of Si, with one Si vacancy", "searched": {"PET-MAD": {"starts": 48, "forms": 22, "paths": 80}, "r²SCAN": {"forms": 7, "paths": 5, "further_tops_looked_at": 2}}, "forms": [{"form": "A", "Sb": {"neighbours_A": {"Ti": [2.61, 2.7, 2.7, 2.85, 2.88], "Si": [2.74, 2.77, 2.8, 2.99, 3.08, 3.08, 3.27, 3.38]}, "next_atom_beyond_those_A": 4.06, "Voronoi_volume_A3": 17.2, "from_the_nearest_Si_site_A": 0.21, "Bader_charge_e": -0.59}, "emptiest_Si_site_before_it_was_emptied": {"neighbours_A": {"Si": [2.52, 2.52, 2.67, 2.79, 2.79, 3.19, 3.19, 3.19, 3.19], "Ti": [2.55, 2.55, 2.74, 2.74, 2.78]}, "next_atom_beyond_those_A": 4.18, "Voronoi_volume_A3": 13.9}, "nearest_atom_to_that_site_now_A": 2.31, "Sb_to_that_A": 2.31, "over_the_lowest_form_eV": {"r²SCAN": 0.0}}, {"form": "B", "Sb": {"neighbours_A": {"Ti": [2.6, 2.65, 2.75, 2.77, 2.91], "Si": [2.63, 2.75, 2.87, 2.96, 3.1, 3.23, 3.25, 3.3]}, "next_atom_beyond_those_A": 4.07, "Voronoi_volume_A3": 16.7, "from_the_nearest_Si_site_A": 0.18, "Bader_charge_e": -0.67}, "emptiest_Si_site_before_it_was_emptied": {"neighbours_A": {"Si": [2.52, 2.52, 2.67, 2.79, 2.79, 3.19, 3.19, 3.19, 3.19], "Ti": [2.55, 2.55, 2.74, 2.74, 2.78]}, "next_atom_beyond_those_A": 4.18, "Voronoi_volume_A3": 13.9}, "nearest_atom_to_that_site_now_A": 2.54, "Sb_to_that_A": 2.61, "over_the_lowest_form_eV": {"r²SCAN": 0.13}}, {"form": "C", "Sb": {"neighbours_A": {"Ti": [2.63, 2.63, 2.76, 2.77, 2.84], "Si": [2.68, 2.68, 2.82, 2.9, 2.91, 3.19, 3.21, 3.22, 3.23]}, "next_atom_beyond_those_A": 4.17, "Voronoi_volume_A3": 15.4, "from_the_nearest_Si_site_A": 0.03, "Bader_charge_e": -0.58}, "emptiest_Si_site_before_it_was_emptied": {"neighbours_A": {"Si": [2.52, 2.52, 2.67, 2.79, 2.79, 3.19, 3.19, 3.19, 3.19], "Ti": [2.55, 2.55, 2.74, 2.74, 2.78]}, "next_atom_beyond_those_A": 4.18, "Voronoi_volume_A3": 13.9}, "nearest_atom_to_that_site_now_A": 2.52, "Sb_to_that_A": 4.73, "over_the_lowest_form_eV": {"r²SCAN": 0.44}}, {"form": "D", "Sb": {"neighbours_A": {"Ti": [2.62, 2.62, 2.77, 2.77, 2.82], "Si": [2.69, 2.69, 2.79, 2.89, 2.89, 3.21, 3.21, 3.22, 3.22]}, "next_atom_beyond_those_A": 4.19, "Voronoi_volume_A3": 15.3, "from_the_nearest_Si_site_A": 0.01, "Bader_charge_e": -0.6}, "emptiest_Si_site_before_it_was_emptied": {"neighbours_A": {"Si": [2.52, 2.52, 2.67, 2.79, 2.79, 3.19, 3.19, 3.19, 3.19], "Ti": [2.55, 2.55, 2.74, 2.74, 2.78]}, "next_atom_beyond_those_A": 4.18, "Voronoi_volume_A3": 13.9}, "nearest_atom_to_that_site_now_A": 2.52, "Sb_to_that_A": 5.47, "over_the_lowest_form_eV": {"r²SCAN": 0.49}}], "main_hops": [{"hop": 1, "between_forms": ["B", "B"], "atoms_that_move_A": [["Sb", 2.43]], "Sb_at_the_top": {"neighbours_A": {"Si": [2.53, 2.53], "Ti": [2.61, 2.61, 2.61, 2.97, 2.97]}, "next_atom_beyond_those_A": 3.61, "Voronoi_volume_A3": 18.7, "Bader_charge_e": -0.83}, "top_over_its_two_ends_eV": {"r²SCAN": [0.59, 0.59]}, "top_over_the_lowest_form_eV": {"r²SCAN": 0.73}}, {"hop": 2, "between_forms": ["D", "C"], "atoms_that_move_A": [["Si", 2.65]], "Si_at_the_top": {"neighbours_A": {"Si": [2.31, 2.34], "Ti": [2.49, 2.5, 2.53, 2.82, 2.98]}, "next_atom_beyond_those_A": 3.54, "Voronoi_volume_A3": 16.7, "Bader_charge_e": -0.71}, "top_over_its_two_ends_eV": {"r²SCAN": [0.41, 0.45]}, "top_over_the_lowest_form_eV": {"r²SCAN": 0.89}}], "lowest_route_in_any_direction": {"hops_in_a_repeat": 10, "repeat_A": 4.75, "highest_hop": 2, "migration_barrier_eV": {"r²SCAN": 0.89, "PBEsol": 1.01, "RPBE": 0.9}}}], "at_the_interface": [{"defect": "Sb in place of Si, with one Si vacancy", "searched": {"PET-MAD": {"starts": 164, "forms": 136, "paths": 406}, "r²SCAN": {"forms": 33, "paths": 24, "further_tops_looked_at": 22}}, "forms": [{"form": "A", "Sb": {"height_A": -1.26, "neighbours_A": {"Si": [2.69, 2.69, 2.72, 3.0, 3.0, 3.24], "Ti": [2.78, 2.79, 2.88]}, "next_atom_beyond_those_A": 3.38, "Voronoi_volume_A3": 19.6, "from_the_nearest_Si_site_A": 1.12, "Bader_charge_e": -0.53}, "emptiest_Si_site_before_it_was_emptied": {"height_A": -1.18, "neighbours_A": {"Ti": [2.53, 2.62, 2.68], "Si": [2.54, 2.56, 2.58, 2.58, 2.91, 3.11, 3.12]}, "next_atom_beyond_those_A": 3.2, "Voronoi_volume_A3": 14.8}, "nearest_atom_to_that_site_now_A": 1.83, "Sb_to_that_A": 1.83, "over_the_lowest_form_eV": {"r²SCAN": 0.0}}, {"form": "B", "Sb": {"height_A": -2.89, "neighbours_A": {"Si": [2.66, 2.7, 2.88, 2.91, 3.01, 3.19, 3.31], "Ti": [2.74, 2.75, 2.87, 2.88, 2.98]}, "next_atom_beyond_those_A": 3.62, "Voronoi_volume_A3": 18.0, "from_the_nearest_Si_site_A": 0.51, "Bader_charge_e": -0.48}, "emptiest_Si_site_before_it_was_emptied": {"height_A": -1.41, "neighbours_A": {"Si": [2.42, 2.46, 2.56, 2.62, 2.86, 2.99], "Ti": [2.65, 2.68]}, "next_atom_beyond_those_A": 3.12, "Voronoi_volume_A3": 15.4}, "nearest_atom_to_that_site_now_A": 1.99, "Sb_to_that_A": 1.99, "over_the_lowest_form_eV": {"r²SCAN": 0.03}}, {"form": "C", "Sb": {"height_A": -2.9, "neighbours_A": {"Si": [2.61, 2.69, 2.84, 2.86, 2.95, 3.13], "Ti": [2.74, 2.8, 2.9, 2.97]}, "next_atom_beyond_those_A": 3.38, "Voronoi_volume_A3": 18.6, "from_the_nearest_Si_site_A": 0.6, "Bader_charge_e": -0.38}, "emptiest_Si_site_before_it_was_emptied": {"height_A": -1.41, "neighbours_A": {"Si": [2.42, 2.46, 2.56, 2.62, 2.86, 2.99], "Ti": [2.65, 2.68]}, "next_atom_beyond_those_A": 3.12, "Voronoi_volume_A3": 15.4}, "nearest_atom_to_that_site_now_A": 1.83, "Sb_to_that_A": 1.83, "over_the_lowest_form_eV": {"r²SCAN": 0.05}}, {"form": "D", "Sb": {"height_A": -3.19, "neighbours_A": {"Ti": [2.64, 2.72, 2.73, 2.77, 2.84, 3.08], "Si": [2.69, 2.99, 2.99, 3.02, 3.09, 3.1]}, "next_atom_beyond_those_A": 3.52, "Voronoi_volume_A3": 17.6, "from_the_nearest_Si_site_A": 0.42, "Bader_charge_e": -0.72}, "emptiest_Si_site_before_it_was_emptied": {"height_A": -3.16, "neighbours_A": {"Si": [2.46, 2.53, 2.59, 2.6, 2.94, 2.95], "Ti": [2.63, 2.66, 2.73, 2.88, 2.89]}, "next_atom_beyond_those_A": 3.22, "Voronoi_volume_A3": 14.2}, "nearest_atom_to_that_site_now_A": 2.12, "Sb_to_that_A": 2.12, "over_the_lowest_form_eV": {"r²SCAN": 0.71}}, {"form": "E", "Sb": {"height_A": -3.09, "neighbours_A": {"Ti": [2.65, 2.75, 2.79, 2.8, 2.96], "Si": [2.69, 2.73, 2.77, 2.95, 3.08, 3.24]}, "next_atom_beyond_those_A": 3.46, "Voronoi_volume_A3": 17.1, "from_the_nearest_Si_site_A": 0.22, "Bader_charge_e": -0.54}, "emptiest_Si_site_before_it_was_emptied": {"height_A": -3.2, "neighbours_A": {"Si": [2.53, 2.59, 2.7, 2.78, 2.89, 3.2, 3.25, 3.26], "Ti": [2.55, 2.58, 2.68, 2.8, 2.81, 2.86]}, "next_atom_beyond_those_A": 4.17, "Voronoi_volume_A3": 14.2}, "nearest_atom_to_that_site_now_A": 1.6, "Sb_to_that_A": 2.33, "host_atoms_well_off_their_sites": 1, "over_the_lowest_form_eV": {"r²SCAN": 1.67}}, {"form": "F", "Sb": {"height_A": -1.08, "neighbours_A": {"Si": [2.53, 2.7, 2.97, 2.99, 3.1, 3.15, 3.15], "Ti": [2.66, 2.71, 2.76, 2.81], "C": [3.17]}, "next_atom_beyond_those_A": 3.51, "Voronoi_volume_A3": 16.8, "from_the_nearest_Si_site_A": 0.19, "Bader_charge_e": -0.65}, "emptiest_Si_site_before_it_was_emptied": {"height_A": -3.35, "neighbours_A": {"Si": [2.49, 2.55, 2.67, 2.77, 2.89, 3.1, 3.14, 3.17, 3.21], "Ti": [2.51, 2.52, 2.7, 2.8, 2.8]}, "next_atom_beyond_those_A": 4.15, "Voronoi_volume_A3": 13.9}, "nearest_atom_to_that_site_now_A": 2.5, "Sb_to_that_A": 4.31, "over_the_lowest_form_eV": {"r²SCAN": 1.74}}, {"form": "G", "Sb": {"height_A": -1.37, "neighbours_A": {"Si": [2.55, 2.81], "Ti": [2.61, 2.66, 2.68, 2.77]}, "next_atom_beyond_those_A": 3.16, "Voronoi_volume_A3": 17.7, "from_the_nearest_Si_site_A": 0.29, "Bader_charge_e": -0.72}, "emptiest_Si_site_before_it_was_emptied": {"height_A": -3.2, "neighbours_A": {"Si": [2.53, 2.59, 2.7, 2.78, 2.89, 3.2, 3.25, 3.26], "Ti": [2.55, 2.58, 2.68, 2.8, 2.81, 2.86]}, "next_atom_beyond_those_A": 4.17, "Voronoi_volume_A3": 14.2}, "nearest_atom_to_that_site_now_A": 1.65, "Sb_to_that_A": 2.41, "host_atoms_well_off_their_sites": 1, "over_the_lowest_form_eV": {"r²SCAN": 1.77}}], "main_hops": [{"hop": 1, "between_forms": ["E", "D"], "atoms_that_move_A": [["Sb", 1.91], ["Si", 1.43]], "Sb_at_the_top": {"height_A": -3.11, "neighbours_A": {"Ti": [2.65, 2.76, 2.76, 2.79, 3.05], "Si": [2.69, 2.74, 2.75, 2.99, 3.09, 3.19]}, "next_atom_beyond_those_A": 3.48, "Voronoi_volume_A3": 17.7, "Bader_charge_e": -0.54}, "top_over_its_two_ends_eV": {"r²SCAN": [0.08, 1.04]}, "top_over_the_lowest_form_eV": {"r²SCAN": 1.75}}, {"hop": 2, "between_forms": ["G", "one that isn't listed"], "atoms_that_move_A": [["Si", 1.44]], "Si_at_the_top": {"height_A": -3.64, "neighbours_A": {"Si": [2.32, 2.48], "Ti": [2.51, 2.53, 2.6, 2.62]}, "next_atom_beyond_those_A": 3.15, "Voronoi_volume_A3": 16.4, "Bader_charge_e": -0.7}, "top_over_the_lowest_form_eV": {"r²SCAN": 1.84}}, {"hop": 3, "between_forms": ["F", "one that isn't listed"], "atoms_that_move_A": [["Si", 2.43]], "Si_at_the_top": {"height_A": -3.44, "neighbours_A": {"Si": [2.41, 2.49, 2.63, 2.64], "Ti": [2.53, 2.55, 2.76, 2.98]}, "next_atom_beyond_those_A": 3.15, "Voronoi_volume_A3": 16.2, "Bader_charge_e": -0.5}, "top_over_the_lowest_form_eV": {"r²SCAN": 1.85}}, {"hop": 4, "between_forms": ["one that isn't listed", "E"], "atoms_that_move_A": [["Si", 2.6], ["Si", 1.46]], "Si_at_the_top": {"height_A": -3.11, "neighbours_A": {"Si": [2.42, 2.63, 2.74, 2.96, 3.02, 3.04], "Ti": [2.49, 2.58, 2.66], "Sb": [3.05]}, "next_atom_beyond_those_A": 3.35, "Voronoi_volume_A3": 15.7, "Bader_charge_e": -0.42}, "top_over_the_lowest_form_eV": {"r²SCAN": 1.9}}, {"hop": 5, "between_forms": ["F", "G"], "atoms_that_move_A": [["Si", 1.53]], "Si_at_the_top": {"height_A": -3.58, "neighbours_A": {"Si": [2.33, 2.58], "Ti": [2.54, 2.59, 2.61, 2.61]}, "next_atom_beyond_those_A": 2.9, "Voronoi_volume_A3": 16.2, "Bader_charge_e": -0.72}, "top_over_its_two_ends_eV": {"r²SCAN": [0.17, 0.13]}, "top_over_the_lowest_form_eV": {"r²SCAN": 1.91}}], "lowest_route_along_[110]": {"hops_in_a_repeat": 34, "repeat_A": {"[110]": 7.12, "the normal to [110]": 4.13}, "highest_hop": 5, "migration_barrier_eV": {"r²SCAN": 1.91, "PBEsol": 1.95, "RPBE": 1.78}}, "lowest_route_along_the_normal_to_[110]": {"hops_in_a_repeat": 34, "repeat_A": {"[110]": 7.12, "the normal to [110]": 4.13}, "highest_hop": 5, "migration_barrier_eV": {"r²SCAN": 1.91, "PBEsol": 1.95, "RPBE": 1.78}}}], "result": {"in the perfect crystal": {"migration_barrier_eV": {"r²SCAN": 0.89, "PBEsol": 1.01, "RPBE": 0.9}}, "along [110]": {"migration_barrier_eV": {"r²SCAN": 1.91, "PBEsol": 1.95, "RPBE": 1.78}}, "along the normal to [110]": {"migration_barrier_eV": {"r²SCAN": 1.91, "PBEsol": 1.95, "RPBE": 1.78}}, "segregation_energy_eV_negative_if_bound": {"r²SCAN": -2.08, "PBEsol": -2.03, "RPBE": -1.89}, "easiest_top_over_the_lowest_state_in_the_perfect_crystal_eV": {"r²SCAN": -0.17, "PBEsol": -0.08, "RPBE": -0.12}, "easiest_direction_less_the_perfect_crystal_eV": {"r²SCAN": 1.02, "PBEsol": 0.94, "RPBE": 0.87}, "agreement": "The methods agree on the sign. In r²SCAN, PBEsol and RPBE the migration barrier is higher along the interface. They span 0.15 eV, or 15% of the largest.", "with_the_segregation_energy_counted": {"about": "That difference plus the segregation energy is the change in the activation energy of the flux that this defect carries, while it's dilute and in equilibrium with the perfect crystal. A strongly bound one soon fills its sites, and then gains less. Another defect may carry more.", "easiest_direction_less_the_perfect_crystal_eV": {"r²SCAN": -1.06, "PBEsol": -1.09, "RPBE": -1.02}, "agreement": "The methods agree on the sign. In r²SCAN, PBEsol and RPBE that flux has a lower activation energy along the interface. They span 0.07 eV, or 6% of the largest."}, "log10_rates": {"about": "The common logarithm of (kT/h) exp(−E/kT), per second, with that migration barrier as E. The prefactor is assumed, and entropies and correlation are left out, so it may be off by a few powers of ten. It's for a defect that is already there.", "at_100_C": {"easiest direction": {"r²SCAN": -12.9, "PBEsol": -13.4, "RPBE": -11.2, "spread": 2.2}, "perfect crystal": {"r²SCAN": 0.9, "PBEsol": -0.8, "RPBE": 0.7, "spread": 1.7}}, "at_400_C": {"easiest direction": {"r²SCAN": -1.2, "PBEsol": -1.5, "RPBE": -0.2, "spread": 1.3}, "perfect crystal": {"r²SCAN": 6.5, "PBEsol": 5.6, "RPBE": 6.4, "spread": 0.9}}}}, "structures": {"of": "Sb in place of Si, with one Si vacancy, at the interface, relaxed in r²SCAN", "cell_A": [[7.1153, 4.1324, 0.0], [-7.1577, 4.1324, 0.0], [-0.29, -1.2874, 25.1803]], "interface_at_z_A": 12.59, "symbols": "Ti Ti Ti C C C C C C C Si Si Si Si Si Si Si Si Si Si Si Si Si Ti Ti Ti Ti Ti Ti Ti Ti Ti Ti Ti Ti Ti Ti Ti Ti Ti C C C C C C C C C C C C C C C C C C C C C Ti Si Si Si Si Si Si Si Si Si Si Si Si Si Si Si Si Si Si Si Si Si Si Si Si Si Si Si Si Si Si Si Si Si Si Si Si Si Si Si Si Si Si Si Si Si Si Si Si Si Si Si Si Si Si Si Sb", "lowest_form_A": [[0.91, 5.34, 23.76], [-1.34, 1.06, 23.67], [3.35, 1.14, 23.97], [0.28, 1.77, 21.86], [3.36, 1.15, 21.79], [2.33, 4.12, 21.94], [-0.73, 4.65, 21.86], [5.43, 3.49, 21.93], [-2.76, 2.28, 21.94], [-5.85, 2.92, 21.94], [0.93, 2.02, 23.76], [2.78, 3.62, 23.83], [5.71, 2.69, 23.83], [1.05, -0.41, 23.82], [-3.17, 2.8, 23.84], [-1.38, 4.42, 23.72], [-0.02, -0.04, 21.26], [-4.13, 3.52, 21.3], [2.01, 2.32, 21.26], [-1.06, 2.91, 21.24], [-2.12, 5.86, 21.26], [4.02, 4.67, 21.3], [0.96, 5.28, 21.22], [0.07, 4.53, 0.61], [4.75, 4.54, 0.72], [-4.6, 4.5, 0.73], [2.41, 4.57, 2.9], [0.07, 0.4, 2.89], [-2.33, 4.5, 2.89], [1.24, 2.51, 4.99], [-1.14, 6.62, 4.99], [-3.5, 2.52, 4.99], [3.61, 2.54, 7.16], [1.18, 6.64, 7.22], [-1.14, 2.52, 7.07], [-4.7, 4.59, 9.37], [0.04, 4.54, 9.3], [4.78, 4.63, 9.15], [2.64, 4.57, 11.47], [5.42, 3.27, 11.73], [-3.78, 5.22, 14.41], [-0.7, 4.61, 14.4], [5.45, 3.44, 14.27], [2.35, 4.04, 14.33], [-5.77, 2.85, 14.45], [0.35, 1.69, 14.35], [-2.73, 2.26, 14.43], [-2.42, 4.06, 16.9], [0.65, 3.46, 16.87], [-0.39, 6.42, 16.87], [3.72, 2.89, 16.85], [-4.44, 1.68, 16.9], [1.68, 0.51, 16.9], [-1.37, 1.09, 16.86], [-1.07, 2.88, 19.36], [2.0, 2.32, 19.37], [0.97, 5.25, 19.37], [-2.08, 5.85, 19.37], [4.04, 4.65, 19.4], [-4.12, 3.46, 19.4], [-0.02, -0.06, 19.38], [-2.13, 4.67, 11.29], [2.39, 3.1, 0.88], [2.48, 5.99, 0.74], [0.01, 7.26, 0.78], [0.12, 1.79, 0.76], [-2.32, 3.03, 0.73], [-2.27, 5.95, 0.88], [2.45, 1.76, 2.9], [4.79, 3.18, 2.9], [0.08, 5.91, 2.85], [-4.76, 3.15, 2.89], [-2.26, 1.77, 2.89], [0.01, 3.16, 2.84], [-3.54, 5.26, 5.01], [3.64, 3.89, 5.01], [1.2, 5.25, 5.04], [-5.86, 3.88, 5.02], [-1.14, 1.11, 4.98], [-1.09, 3.92, 5.0], [-3.55, 3.94, 7.11], [-1.21, 5.26, 7.16], [1.25, 3.9, 7.14], [3.55, 5.26, 7.09], [6.01, 3.92, 7.08], [1.23, 1.09, 7.1], [-2.37, 3.27, 9.13], [-2.32, 6.11, 9.3], [2.3, 3.16, 9.35], [2.52, 5.96, 9.29], [-0.1, 7.53, 9.32], [0.14, 1.81, 9.13], [-4.23, 3.02, 11.46], [2.99, 2.06, 11.39], [0.33, 5.72, 11.53], [-4.08, 3.44, 13.78], [-1.06, 2.84, 13.85], [-2.08, 5.74, 13.72], [2.06, 2.26, 13.69], [0.97, 5.25, 13.78], [0.1, -0.1, 13.76], [4.06, 4.66, 13.7], [-2.74, 2.28, 16.29], [0.34, 1.69, 16.26], [-0.72, 4.63, 16.28], [-3.78, 5.24, 16.28], [2.35, 4.06, 16.24], [-5.79, 2.87, 16.3], [5.42, 3.46, 16.21], [-1.38, 1.11, 18.75], [1.68, 0.53, 18.78], [0.64, 3.47, 18.76], [-2.43, 4.07, 18.77], [3.71, 2.89, 18.76], [-4.44, 1.7, 18.77], [-0.4, 6.44, 18.75], [0.84, -0.0, 11.46], [-1.41, 1.98, 11.33]], "top_of_the_easiest_route_A": [[0.91, 5.34, 23.76], [-1.34, 1.06, 23.67], [3.35, 1.14, 23.97], [0.28, 1.77, 21.86], [3.36, 1.15, 21.79], [2.33, 4.12, 21.94], [-0.73, 4.65, 21.86], [5.43, 3.49, 21.93], [-2.76, 2.28, 21.94], [-5.85, 2.92, 21.94], [0.93, 2.02, 23.76], [2.78, 3.62, 23.83], [5.71, 2.69, 23.83], [1.05, -0.41, 23.82], [-3.17, 2.8, 23.84], [-1.38, 4.42, 23.72], [-0.02, -0.04, 21.26], [-4.13, 3.52, 21.3], [2.01, 2.32, 21.26], [-1.06, 2.91, 21.24], [-2.12, 5.86, 21.26], [4.02, 4.67, 21.3], [0.96, 5.28, 21.22], [0.04, 4.49, 0.61], [4.73, 4.51, 0.73], [-4.62, 4.47, 0.74], [2.38, 4.52, 2.91], [0.04, 0.36, 2.91], [-2.36, 4.46, 2.9], [1.2, 2.43, 4.99], [-1.19, 6.55, 5.0], [-3.55, 2.44, 5.03], [3.58, 2.44, 7.14], [1.13, 6.57, 7.23], [-1.24, 2.42, 7.12], [-4.91, 4.46, 9.32], [0.07, 4.47, 9.27], [4.66, 4.33, 9.22], [2.33, 4.49, 11.51], [5.47, 3.28, 11.84], [-3.76, 5.24, 14.45], [-0.66, 4.65, 14.46], [5.44, 3.45, 14.26], [2.39, 4.1, 14.28], [-5.77, 2.9, 14.4], [0.35, 1.71, 14.34], [-2.69, 2.33, 14.38], [-2.4, 4.08, 16.9], [0.67, 3.49, 16.87], [-0.38, 6.45, 16.87], [3.73, 2.92, 16.85], [-4.42, 1.72, 16.87], [1.69, 0.54, 16.9], [-1.36, 1.12, 16.84], [-1.06, 2.9, 19.36], [2.01, 2.33, 19.37], [0.98, 5.27, 19.36], [-2.08, 5.87, 19.37], [4.04, 4.67, 19.4], [-4.12, 3.48, 19.4], [-0.02, -0.04, 19.38], [-2.21, 4.21, 11.34], [2.37, 3.07, 0.88], [2.46, 5.96, 0.75], [-0.01, 7.24, 0.79], [0.1, 1.75, 0.77], [-2.34, 3.0, 0.73], [-2.29, 5.92, 0.88], [2.43, 1.72, 2.91], [4.75, 3.13, 2.9], [0.05, 5.87, 2.85], [-4.79, 3.1, 2.91], [-2.3, 1.74, 2.91], [-0.02, 3.11, 2.84], [-3.59, 5.16, 5.05], [3.59, 3.82, 5.03], [1.16, 5.19, 5.03], [-5.9, 3.82, 5.04], [-1.19, 1.03, 5.02], [-1.14, 3.81, 4.99], [-3.62, 3.82, 7.18], [-1.14, 5.13, 7.06], [1.18, 3.82, 7.09], [3.54, 5.19, 7.16], [5.96, 3.82, 7.14], [1.12, 1.04, 7.13], [-2.42, 5.19, 9.01], [2.24, 3.11, 9.2], [2.45, 5.85, 9.27], [-0.3, 7.12, 9.42], [-0.04, 1.81, 9.19], [-4.42, 2.92, 11.41], [-2.43, 1.54, 11.37], [0.07, 5.63, 11.53], [-4.07, 3.49, 13.75], [-0.99, 2.95, 13.71], [-2.06, 5.71, 13.76], [2.07, 2.29, 13.8], [0.96, 5.3, 13.77], [0.07, -0.06, 13.71], [4.12, 4.73, 13.69], [-2.72, 2.32, 16.26], [0.34, 1.72, 16.25], [-0.7, 4.67, 16.3], [-3.76, 5.26, 16.3], [2.37, 4.09, 16.23], [-5.79, 2.91, 16.27], [5.42, 3.48, 16.2], [-1.38, 1.12, 18.75], [1.68, 0.55, 18.78], [0.65, 3.48, 18.75], [-2.42, 4.08, 18.78], [3.71, 2.91, 18.76], [-4.43, 1.72, 18.76], [-0.4, 6.46, 18.75], [0.05, 3.08, 11.42], [0.43, 0.45, 11.19], [3.08, 1.94, 11.4]]}, "run_times": ["search for forms and paths on the learned potential PET-MAD (118 atoms): 1,102 s on 16 vCPUs (AMD EPYC).", "r²SCAN relaxations of forms, paths and saddles in the DFT code, 15 runs (118 atoms): 8 to 149 s each on one H100.", "force constants on the learned potential PET-MAD, from which DFT's optimiser starts, 11 runs (118 atoms): 46 to 252 s each on 8 vCPUs (AMD EPYC, Intel Xeon).", "search for forms and paths on the learned potential PET-MAD, 15 runs (95 to 118 atoms): 2 to 563 s each on 8 vCPUs (AMD EPYC, Intel Xeon).", "r²SCAN single point, with a search for lower electronic states, in the DFT code, 20 runs (95 to 119 atoms): 285 to 686 s each on 8 vCPUs (AMD EPYC, AMD EPYC 9755).", "PBEsol stresses of the perfect crystal, for its lattice, in the DFT code (6 atoms): 76 s on 16 vCPUs (AMD EPYC).", "PBEsol single point, with a search for lower electronic states, in the DFT code, 8 runs (95 to 119 atoms): 192 to 328 s each on 8 vCPUs (AMD EPYC, AMD EPYC 9755).", "RPBE stresses of the perfect crystal, for its lattice, in the DFT code (6 atoms): 59 s on 16 vCPUs (AMD EPYC).", "RPBE single point, with a search for lower electronic states, in the DFT code, 8 runs (95 to 119 atoms): 174 to 310 s each on 8 vCPUs (AMD EPYC, AMD EPYC 9755).", "r²SCAN relaxations of forms, paths and saddles in the DFT code, 11 runs (95 atoms): 177 to 495 s each on 8 vCPUs (AMD EPYC 9755)."]}